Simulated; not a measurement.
{"formula": "BaZn2F7", "space_group": "P2_1/c", "property": "magnetic ground state among collinear orders", "method": {"name": "r²SCAN", "program": "dft", "known_error": "On oxides and halides that come out as metals without a U in our tests, it told rightly whether a magnet has a net moment or is an antiferromagnet in 25 of 44, and gave moments to 32 of 38 that have no magnetic order. Its competing phases and elements may have used any of our builds. Put on one zero, their energies agreed within 0.13 meV per atom in nine of ten, but about one magnetic run in fifty ended in another state."}, "notes": ["The moments are spins alone, and a site's is that within a sphere whose radius is about 0.4 of its atom's shortest bond.", "A label such as Zn1 counts that element's sites, in the structure's order.", "Without a U, r²SCAN can turn an insulating oxide or halide with moments into a metal.", "r²SCAN can give a metal moments that are too large, or that the real one lacks, and can choose the wrong order."], "caution": "Some of these results are doubtful; see the notes after them.", "values": {"magnetic_order": "ferromagnetic", "kind_of_order_is_decided_in_this_method": true, "net_moment_μB_per_formula_unit": 1.0, "magnetisation_T": 0.089, "site_moments_μB": {"Zn1": 0.15, "Zn2": 0.2, "F1": 0.1, "F2": 0.07, "F3": 0.1, "F4": 0.12, "F5": 0.11, "F6": 0.1, "F7": 0.08}, "spin_polarisation_at_fermi_level_percent": -100, "whole_band_gap_of_the_insulating_spin_eV": 6.59, "list_of_orders": [{"order": "parallel spins", "energy_meV_per_magnetic_atom": 0}, {"order": "spins opposed in half of the Zn2–Zn2 pairs at 5.32 Å, none at 5.37 Å and none at 5.57 Å", "energy_meV_per_magnetic_atom": 6.1}, {"order": "spins opposed in all of the Zn2–Zn2 pairs at 5.32 Å, none at 5.37 Å and none at 5.57 Å", "energy_meV_per_magnetic_atom": 6.3}, {"order": "spins opposed in none of the Zn2–Zn2 pairs at 5.32 Å, all at 5.37 Å and all at 5.57 Å", "energy_meV_per_magnetic_atom": 8.1}]}, "structure": {"cell": {"a": 5.371, "b": 10.964, "c": 8.955, "beta": 95.44}, "sites": [["Ba", "4e", 0.2256, 0.1669, 0.0402], ["Zn", "4e", 0.176, 0.5681, 0.1188], ["Zn", "4e", 0.3079, 0.6192, 0.7398], ["F", "4e", 0.0101, 0.5168, 0.7253], ["F", "4e", 0.0942, 0.7268, 0.2073], ["F", "4e", 0.1497, 0.0891, 0.504], ["F", "4e", 0.2829, 0.5885, 0.5261], ["F", "4e", 0.3274, 0.6509, 0.9511], ["F", "4e", 0.3973, 0.2103, 0.7777], ["F", "4e", 0.4855, 0.5367, 0.2351]], "relaxed_in": "r²SCAN", "starting_structure": "a guess, made by putting other elements into another crystal's structure, and relaxing or resizing it with learned potentials"}, "ground_state": {"method": "r²SCAN", "program": "dft", "energy_above_hull_meV_per_atom": 0}, "notes_on_the_results": {"notes": ["By their coarse meshes of k-points, the list's energies can be several meV off.", "The polarisation is averaged over about 0.1 eV, and is negative since it favours the minority spin.", "This is the lowest state found from 14 collinear starts. The list's distances and energies, per Zn, are from rougher runs with fewer k-points, on the structure relaxed from parallel spins. With the full k-points, and relaxed only where that promised a gain, the best other state lies 6.2 meV per Zn higher. The list leaves out further states, from +11.3 up.", "The ground state's Fermi level lies about 0.3 eV below a gap of about 6.0 eV, with 4 holes between them for every 40 atoms. It is a half-metal, with its gap in the majority spin."]}}